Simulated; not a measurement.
{"series": "Adsorption of light diatomic gases on bare anatase TiO₂(101)", "what_changes": "the molecule", "about": "These values are gathered from the members' own records, and the series may have further members that aren't given here. A pair of members is compared in the methods that have both. The methods disagree on it if two put it in opposite orders, each by more than any stated margin, and it's otherwise too close to tell if one is within that margin. Signs are counted likewise. A percentage is null where the mean size is within the margin. Agreement between methods doesn't show that they're right.", "quantities": [{"quantity": "adsorption energy, in eV", "methods_and_checks": ["Plane-wave PAW DFT, with one adsorbate in a periodic slab's cell. A learned potential proposed the poses, r²SCAN+rVV10 relaxed the best, and the other functionals took its lowest structure, which they relaxed again on metals and left as it was elsewhere, so another form may be lower in them. Each value is for the lowest structure found in which the adsorbate stays whole, counted from the clean slab and the free adsorbate, and is negative for binding. A member that reacted in every start, or in effect in its lowest structure, is missing. Reactions weren't searched for and no barrier was calculated, so a member with no remark on a lower product may be only metastable too. Members can also differ in their cell, as each one's coverage shows, and unlike surfaces in their slab's thickness and in how fully they're ended."], "members": [{"member": "H2", "note": "0.9 per nm²; H partly bonded to the surface's Ti at 2.49 Å", "r²SCAN+rVV10": -0.16, "rev-vdW-DF2": -0.12, "RPBE-D3": -0.14, "HSE06-D3": -0.17, "ωB97M-V": -0.17}, {"member": "N2", "note": "0.9 per nm²; N bonded to the surface's Ti at 2.51 Å", "r²SCAN+rVV10": -0.34, "rev-vdW-DF2": -0.27, "RPBE-D3": -0.22, "HSE06-D3": -0.32, "ωB97M-V": -0.33}, {"member": "CO", "note": "0.9 per nm²; C bonded to the surface's Ti at 2.48 Å", "r²SCAN+rVV10": -0.51, "rev-vdW-DF2": -0.43, "RPBE-D3": -0.34, "HSE06-D3": -0.49, "ωB97M-V": -0.46}, {"member": "NO", "note": "0.9 per nm²; N bonded to the surface's Ti at 2.46 Å; its class is unchecked against measurements", "r²SCAN+rVV10": -0.47, "rev-vdW-DF2": -0.39, "RPBE-D3": -0.3, "HSE06-D3": -0.37, "ωB97M-V": -0.39}, {"member": "O2", "note": "0.9 per nm²; O bonded to the surface's Ti at 2.59 Å; its class is unchecked against measurements", "r²SCAN+rVV10": -0.25, "rev-vdW-DF2": -0.17, "RPBE-D3": -0.09, "HSE06-D3": -0.17, "ωB97M-V": -0.22}], "agreement": {"margin": 0.05, "all methods": {"on_each_member's_sign": {"agree": 5, "disagree": 0}, "on_each_pair's_order": {"agree": 7, "disagree": 0, "too_close_to_tell": 3}}, "rev-vdW-DF2 against r²SCAN+rVV10": {"on_each_member's_sign": {"agree": 5, "disagree": 0}, "on_each_pair's_order": {"agree": 8, "disagree": 0, "too_close_to_tell": 2}, "mean_difference": 0.07, "mean_absolute_difference_as_percent_of_the_mean_size": 20.2, "mean_absolute_difference_in_changes_between_members_as_percent_of_their_mean_size": 9.8}, "RPBE-D3 against r²SCAN+rVV10": {"on_each_member's_sign": {"agree": 5, "disagree": 0}, "on_each_pair's_order": {"agree": 8, "disagree": 0, "too_close_to_tell": 2}, "mean_difference": 0.128, "mean_absolute_difference_as_percent_of_the_mean_size": 37.0, "mean_absolute_difference_in_changes_between_members_as_percent_of_their_mean_size": 38.0}, "HSE06-D3 against r²SCAN+rVV10": {"on_each_member's_sign": {"agree": 5, "disagree": 0}, "on_each_pair's_order": {"agree": 7, "disagree": 0, "too_close_to_tell": 3}, "mean_difference": 0.042, "mean_absolute_difference_as_percent_of_the_mean_size": 13.3, "mean_absolute_difference_in_changes_between_members_as_percent_of_their_mean_size": 30.4}, "ωB97M-V against r²SCAN+rVV10": {"on_each_member's_sign": {"agree": 5, "disagree": 0}, "on_each_pair's_order": {"agree": 8, "disagree": 0, "too_close_to_tell": 2}, "mean_difference": 0.032, "mean_absolute_difference_as_percent_of_the_mean_size": 10.4, "mean_absolute_difference_in_changes_between_members_as_percent_of_their_mean_size": 23.9}}}]}